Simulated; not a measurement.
{"film": "amorphous Ga–Zn oxide (Ga:Zn = 2:1)", "defect": "one added Cl", "series": "Added Cl atoms in amorphous Ga–Zn oxide (Ga:Zn = 2:1), from site to site", "method": "Plane-wave PAW DFT in our DFT code, at the one k-point (¼, ¼, ¼) and at the film's own fixed lattice. r²SCAN found the structures, with the middle of a smooth cutoff at 330 eV in the searches and then at 540 eV. HSE06, DD-PBE0 and HISS are single points at those structures, at 510 eV. DD-PBE0 has 1/ε∞ = 0.313 of exact exchange, by the film's calculated ε∞, and HISS is a double range-separated hybrid. An even number of electrons was relaxed without spin, and then tested for a lower magnetic state in r²SCAN, but not in the hybrids. \"HSE06, relaxed\" is no single point, but has each structure converged again in HSE06. At each charge DFT relaxed starting structures about the site. Where a first round of those gave a form of the wanted sort, with an even number of electrons, a learned potential proposed more. The lowest form of that sort was taken, which needn't be the lowest in the cell. Where hops were searched, it then settled, step by step, into any lower minimum that it reaches with its charge kept, either over less than 0.2 eV or, if that minimum is no hop away, by a way no higher than its lowest hop. The film wasn't annealed about it. Only the ion Cl⁻ was searched, between the film's atoms or in the place of an O that it pushes out. The first starts lay within about 3.5 Å of the chosen O, and were followed wherever they relaxed to. A hop moves the defect by over 1.5 Å, or changes which anions are bonded to each other. It keeps its charge all the way, and in r²SCAN has a barrier back of at least 0.15 eV. Ways on which the charge leaves for a band weren't aimed at, and don't count. A move of under 2.5 Å counts only if the ion both loses a metal and gains one. Changing places with an O was hardly searched. A hop may only cross the void that it's in, and leaving that can take several times as much, so the lowest doesn't show how mobile it is. A hop's barrier is r²SCAN's highest saddle over the start, with no zero-point energy or correction for images. Where it has several, those within 0.1 eV of that one were tested too, and some lower ones, as where its prefactor is large. Its rate adds the waiting time over any of them that lengthens the wait by a quarter or more in some method. An untested one may still be the slowest. A rate is along that one way, and counts no time in any minimum but the start. A hop's end may fall further. A single hop may be undone, so these aren't the activation energies of diffusion. Climbing-image nudged elastic bands (NEBs) ran towards the likeliest neighbouring minima. A saddle was sought at each hump, and any that converged was relaxed down both sides, until saddles, or NEBs with no hump, joined the two ends, or a few rounds had run. The lowest hops found are given, with each sort of end in turn. Rates are from harmonic transition-state theory with quantum modes and no thermal expansion, times Skodje and Truhlar's tunnelling factor for a parabolic barrier. A prefactor is one saddle's rate divided by exp(−barrier/kT), so it includes the zero-point energy, which the barrier leaves out. Every method's rate has r²SCAN's prefactor, in which any other mode within 15 cm⁻¹ of zero counts as 15. The modes are the whole cell's, at the lower cutoff. Structures and charges are r²SCAN's. A way that was still unjoined after a few rounds of NEBs was dropped, unless those put it under every joined hop, in which case more were run. In, Ga and Zn count as bonded to O, F or N within 2.65, 2.35 and 2.5 Å, and to Cl within 0.35 more. Two anions are bonded within 2.1 Å, or 2.3 with Cl. A metal's count of O leaves out an added O₂. Its bond to O is broken or made if it passes that length by 0.15 Å on both sides.", "film's_making": "The film is modelled by 8 cubic, periodic and stoichiometric cells of 168 atoms, with no surface and no hydrogen of their own. A learned potential cooled each from a melt, at 10 K/ps from 1,900 to 700 K, at no pressure. r²SCAN relaxed the cells to zero pressure, though a cube keeps a shear stress of about 1 GPa, and aged them: it put a vacancy (neutral, and +2) or a proton at each O, or a hydride beside each metal atom, relaxed, undid that and relaxed again, and kept any form that was over 0.04 eV lower with no O–O or metal–metal bond. A wider search can still find lower ones. A sputtered or ALD film isn't made so, and its structure may differ.", "known_errors": "At 14 sites of seven such defects in two compositions, r²SCAN's search was repeated with about twice the starts and paths. Two, of F and Cl in an O's place, found lower starts and hadn't ended. Of the others' 14 lowest barriers, eight stayed within 0.05 eV, and six fell, by 3 to 23%, so a lower hop is often missed. Converged again in cells four times as large, in r²SCAN at the lower cutoff, 13 barriers moved by 0.06 eV (root mean square; 4% of their mean), and one of them by about 20%. Another, which moves 26 atoms, didn't converge there. At the same structures, 94 r²SCAN barriers, none of them O₂'s, differed in VASP by 0.05 eV (root mean square; 4% of their mean), and the oxide ion's by 9%. Against the RPA at the same structures, 131 barriers of F, Cl, N₂ and the oxide ion differed by 8% in r²SCAN, 4% in HSE06, 5% in DD-PBE0 and 14% in HISS (root mean squares, over their mean of 1.3 eV). These defects' prefactors weren't tested, and nor was the harmonic approximation.", "lab_check": "We know of no measured barrier or rate that is surely this defect's, so these values are unchecked.", "cell": {"atoms": "Ga48 Zn24 O96", "side_Å": 12.8, "film's_density_g/cm³": 5.08}, "site": "cell 4, site 104, an O that was chosen at random, apart from its cell's others", "charges": [{"charge": "−1", "start": {"it_is": "a chloride ion", "its_anions": [{"atom": "Cl", "its_metals_(and_how_many_O_each_has)": "Zn at 2.28 Å (3 O), Zn at 2.71 Å (4 O), Zn at 2.82 Å (4 O)", "Bader_charge_e": -0.67}]}, "search": "42 relaxations at neighbouring places, 30 NEBs and 28 saddles, some of which may be the same", "hops": [{"hop": "Cl moves to another place", "its_move_Å": 2.78, "its_metals": {"kept": "none", "lost": "Zn3", "gained": "GaZn"}, "saddles_on_the_way": 1, "film's_change": {"furthest_move": "Cl by 2.78 Å", "move_over_0.5_Å": "1 Cl, 7 O, 2 Zn and 1 Ga", "bonds_broken": "2 Zn–O", "bonds_made": "1 Ga–O and 2 Zn–O"}, "saddle": {"its_unstable_mode_moves_most": "Cl", "its_anions": [{"atom": "Cl", "its_metals_(and_how_many_O_each_has)": "Zn at 2.39 Å (3 O), Ga at 2.59 Å (4 O)", "Bader_charge_e": -0.68}], "atoms_within_3.5_Å_of_the_moving_Cl_xyz": "Cl 0.00 0.00 0.00; Zn -0.58 2.31 -0.28; Ga -1.74 -1.51 -1.19; O -1.53 1.94 1.37; O 2.56 1.12 -0.75; O -2.74 0.04 -1.00; O -0.20 -2.45 -1.63; O 2.24 -1.66 0.97; Zn 1.26 -2.69 -0.32; Zn -1.63 -1.20 2.44; Ga 3.17 -0.24 0.31; O -2.16 -2.36 0.42; Zn -3.05 1.02 0.69", "imaginary_wavenumber_cm⁻¹": 71}, "end": {"it_is": "a chloride ion", "its_anions": [{"atom": "Cl", "its_metals_(and_how_many_O_each_has)": "Zn at 2.39 Å (3 O), Ga at 2.47 Å (4 O)", "Bader_charge_e": -0.68}]}, "end_over_the_start_eV": {"r²SCAN": 0.36, "HSE06": 0.37, "DD-PBE0": 0.36, "HISS": 0.37, "HSE06, relaxed": 0.38}, "barrier_eV": {"r²SCAN": 0.84, "HSE06": 0.87, "DD-PBE0": 0.88, "HISS": 0.9, "HSE06, relaxed": 0.87}, "barrier's_range_across_methods": {"eV": 0.06, "percent_of_their_mean": 7}, "zero-point_change_eV": 0.0, "rates": {"100 °C": {"prefactor_THz": 3.2, "log10_of_the_rate_per_second": {"r²SCAN": 1.2, "HSE06": 0.8, "DD-PBE0": 0.6, "HISS": 0.3, "HSE06, relaxed": 0.7}, "range_in_decades": 0.8}, "250 °C": {"prefactor_THz": 3.3, "log10_of_the_rate_per_second": {"r²SCAN": 4.4, "HSE06": 4.2, "DD-PBE0": 4.0, "HISS": 3.8, "HSE06, relaxed": 4.1}, "range_in_decades": 0.6}, "400 °C": {"prefactor_THz": 3.4, "log10_of_the_rate_per_second": {"r²SCAN": 6.2, "HSE06": 6.0, "DD-PBE0": 5.9, "HISS": 5.8, "HSE06, relaxed": 6.0}, "range_in_decades": 0.5}}}, {"hop": "Cl moves to another place", "its_move_Å": 3.12, "its_metals": {"kept": "none", "lost": "Zn3", "gained": "GaZn"}, "saddles_on_the_way": 3, "film's_change": {"furthest_move": "Cl by 3.12 Å", "move_over_0.5_Å": "1 Cl, 2 Zn, 5 O and 1 Ga", "bonds_broken": "1 Ga–O and 3 Zn–O", "bonds_made": "3 Ga–O and 7 Zn–O"}, "saddle": {"its_unstable_mode_moves_most": "O", "its_anions": [{"atom": "Cl", "its_metals_(and_how_many_O_each_has)": "Zn at 2.24 Å (4 O)", "Bader_charge_e": -0.67}], "moving_O's_metals": "Ga at 1.79 Å (4 O), Ga at 1.84 Å (5 O)", "atoms_within_3.5_Å_of_the_moving_O_xyz": "O 0.00 0.00 0.00; Ga 1.35 -0.48 -1.07; Ga 0.66 0.17 1.70; O 1.60 1.84 0.92; Ga 0.88 2.41 -0.66; O 1.57 1.15 -2.02; O -1.03 -0.35 2.64; O 0.87 -1.86 -2.23; Cl 0.37 -2.98 0.98; O 1.99 -0.95 2.29; O -0.66 2.69 -1.60; O 2.97 -1.15 -0.61; O -0.98 0.19 -3.22; O -3.10 0.73 -1.22; Ga -2.45 -0.48 -2.37", "imaginary_wavenumber_cm⁻¹": 71}, "end": {"it_is": "a chloride ion", "its_anions": [{"atom": "Cl", "its_metals_(and_how_many_O_each_has)": "Zn at 2.28 Å (5 O), Ga at 2.67 Å (4 O)", "Bader_charge_e": -0.68}]}, "end_over_the_start_eV": {"r²SCAN": 1.03, "HSE06": 1.16, "DD-PBE0": 1.25, "HISS": 1.48, "HSE06, relaxed": 1.17}, "barrier_eV": {"r²SCAN": 1.51, "HSE06": 1.62, "DD-PBE0": 1.72, "HISS": 1.92, "HSE06, relaxed": 1.63}, "barrier's_range_across_methods": {"eV": 0.41, "percent_of_their_mean": 24}, "zero-point_change_eV": -0.08, "rates": {"100 °C": {"prefactor_THz": 72.0, "log10_of_the_rate_per_second": {"r²SCAN": -6.5, "HSE06": -8.1, "DD-PBE0": -9.4, "HISS": -12.0, "HSE06, relaxed": -8.2}, "range_in_decades": 5.5}, "250 °C": {"prefactor_THz": 52.0, "log10_of_the_rate_per_second": {"r²SCAN": -0.8, "HSE06": -1.9, "DD-PBE0": -2.9, "HISS": -4.7, "HSE06, relaxed": -2.0}, "range_in_decades": 3.9}, "400 °C": {"prefactor_THz": 45.0, "log10_of_the_rate_per_second": {"r²SCAN": 2.3, "HSE06": 1.5, "DD-PBE0": 0.7, "HISS": -0.7, "HSE06, relaxed": 1.4}, "range_in_decades": 3.0}}}], "barriers_of_the_other_hops_that_were_found,_in_r²SCAN_at_the_lower_cutoff_eV": [1.54, 2.21, 3.19, 3.52], "notes": ["While its hops were searched, it settled 0.55 eV under the first search's lowest form, in r²SCAN, and they start from there."]}], "note_on_the_runs": "A run of rough relaxations has up to four, with the time of all and the steps of the longest.", "run_times": ["rough r²SCAN relaxations of a search, in our DFT code, 12 runs (169 atoms): 121 to 1,127 s each on 4 vCPUs (AMD EPYC, AMD EPYC 9755, Intel Xeon).", "rough r²SCAN bands, with their saddles and descents, in our DFT code, 30 runs (169 atoms): 342 to 3,981 s each on 4 vCPUs (AMD EPYC, AMD EPYC 9755, Intel Xeon).", "r²SCAN saddle search and single point, in our DFT code, 2 runs (169 atoms): 296 to 340 s each on 8 vCPUs (AMD EPYC 9755).", "single points in HSE06, DD-PBE0, HISS, with the search for lower states, in our DFT code, 4 runs (169 atoms): 38 to 61 s each on one H100.", "HSE06 saddle search and single point, in our DFT code, 2 runs (169 atoms): 27 s each on one H100.", "r²SCAN relaxation and single point, in our DFT code, 2 runs (169 atoms): 208 to 214 s each on 8 vCPUs (AMD EPYC 9755).", "HSE06 relaxation and single point, in our DFT code, 2 runs (169 atoms): 21 to 27 s each on one H100.", "the whole cell's rough r²SCAN force constants, by finite differences, in our DFT code, 3 runs (169 atoms): 163 to 206 s each on one H100."]}